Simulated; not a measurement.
{"formula": "FrAuBr3", "space_group": "I4/mmm", "property": "effective masses", "method": {"name": "r²SCAN+rVV10 without spin–orbit coupling or phonons, as the bare bands' conductivity masses, averaged over each edge's carriers at 300 K", "program": "The DFT code and BoltzTraP2 26.3.1", "known_error": "We have no test on the edges of a gap that may lie between d levels, whose masses depend strongly on the functional."}, "notes": ["A carrier's mass is the harmonic mean over directions.", "The distance to the next band is the least at one k-point, among the states within 0.1 eV of the edge.", "Values are capped at 50 mₑ. A heavier mass is only rough, and the interpolation's noise can make it far too light.", "Coordinates of k are in the reciprocal axes of the conventional cell.", "The remaining notes are on the crystal's structure and ground state.", "Nearly all the compounds of Fr from which the hull is built are copies of like elements' compounds, so a missing competing phase is likelier than usual."], "caution": "The crystal's structure or ground state is in some doubt; see the notes after the results.", "values": {"electron_mass_mₑ": 0.2, "electron_masses_by_direction_mₑ": {"in the ab plane": 0.13, "along c": "over 50"}, "electron_density_of_states_mass_mₑ": 1.5, "effective_density_of_conduction_states_at_300_K_per_cm3": 4.6e+19, "conduction_bottom_at": "near k = (0.5, 0, 0.11)", "distance_to_the_next_conduction_band_eV": 2.52, "hole_mass_mₑ": 0.19, "hole_masses_by_direction_mₑ": {"in the ab plane": 0.14, "along c": 1.2}, "hole_density_of_states_mass_mₑ": 0.79, "effective_density_of_valence_states_at_300_K_per_cm3": 1.8e+19, "valence_top_at": "near k = (0.42, 0, 0.02)", "distance_to_the_next_valence_band_eV": 0.77}, "structure": {"cell": {"a": 7.718, "c": 11.334}, "sites": [["Fr", "4d", 0, 0.5, 0.25], ["Au", "2a", 0, 0, 0], ["Au", "2b", 0, 0, 0.5], ["Br", "4e", 0, 0, 0.2158], ["Br", "8h", 0.2716, 0.2716, 0]], "relaxed_in": "r²SCAN+rVV10", "starting_structure": "a guess, made by putting other elements into another crystal's structure, with its cell estimated from like compounds, by learned potentials and a fit to DFT's volumes"}, "ground_state": {"method": "r²SCAN+rVV10", "program": "dft", "energy_above_hull_meV_per_atom": 0, "magnetic_order": "none"}, "notes_on_the_results": {"notes": ["Electrons, whose edge lies at a point near k = (0.5, 0, 0.11): 0.13 mₑ in the ab plane and 300 along c, with a harmonic mean of 0.20. Their density-of-states mass, with all bands and valleys, is 1.51 mₑ. At the edge's own wavevector, the next band lies 2.93 eV higher. Among the states within 0.1 eV of the edge, that vertical distance falls to about 2.52 eV.", "The remaining notes are on the crystal's structure and ground state.", "In our tests on compounds of Rh, Ir, Pd, Pt or Au with oxygen or a halogen, so narrow a gap in r²SCAN+rVV10 was typically 45 to 65% narrower than HSE06's, which may itself be too wide."]}, "run_times": {"this_property": ["r²SCAN+rVV10 single point with band energies, 2 runs (10 atoms, 75 k-points): 32 s (bands at 2 k-points) and 49 s (bands at 27 k-points) on 4 vCPUs (Intel Xeon).", "r²SCAN+rVV10 single point with band energies, 5 runs (10 atoms, 75 k-points): from 21 s (bands at 129 k-points) to 58 s (bands at 320 k-points) on 16 vCPUs (Intel Xeon), summing to 3.5 min.", "BoltzTraP2, band interpolation and Boltzmann transport (10 atoms, 2 bands, 647 irreducible k-points): 13 s on 4 vCPUs (AMD EPYC).", "Together these used 62 vCPU-minutes."]}}